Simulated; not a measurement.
{"material": "4H SiC(11-20) on P3₂21 SiO₂(10-10)", "family": "junctions of semiconductors and insulators", "design": {"substrate": "SiO2", "film": "SiC 4H", "fit": 1}, "method": "One abrupt interface between two stoichiometric slabs in vacuum, at 0 K, with the film strained to the substrate. Each crystal was relaxed beforehand in r²SCAN+rVV10 in VASP. The learned potential PET-MAD ranked its faces and endings, and with D3 chose the arrangement, and but for a ferromagnet set the film's thinning and inner displacements and each slab's far face, which DFT holds as they are. r²SCAN+rVV10 in our DFT code (PAW, 480 eV, dipole correction) relaxed up to 6 Å on each side of the interface, and the same atoms of each slab alone, for up to three pairs of endings. The values are those of the pair with the highest work of separation less what its two cuts cost in the potential. Band edges are those of the unstrained bulk crystals in HSE06, plus any spin–orbit shift from r²SCAN in VASP, lined up by the atoms' potentials in each slab's middle, and followed to the interface along any field there.", "check_against_measurements": {"summary": "The valence offsets were compared with published measurements on 103 pairs, whatever face was measured, and the conduction offsets on 40, many of them derived from measured gaps. They were 0.91 and 0.93 eV off (root mean square). Half of the valence offsets were within 0.38 eV, but 19 missed by over 1 eV, and the worst by 3.9 eV. Sorted afterwards, those with a face that is said to be made neutral by a partly filled plane, or with a warning of a field, did no better than predicting no change, and those with a gap of over 6 eV were about 1.2 eV off. The work and the dipole are unchecked. About a fifth of the library was added after this comparison: most of its magnets, ordered alloys and semimetals, every crystal of over 24 atoms, and those with Pr, Nd or a noble gas.", "properties": {"valence offset": {"bar": "missed, with a mean error in a change of 0.92 eV, against a bar of 0.35 and 1.76 for predicting no change", "least_change_taken_as_resolved": "0.95 eV"}, "conduction offset": {"bar": "missed, with a mean error in a change of 0.70 eV, against a bar of 0.35 and 1.42 for predicting no change", "least_change_taken_as_resolved": "0.95 eV"}}}, "warnings": ["Nothing tests whether the two crystals would react, or whether this interface could be grown. Other faces, endings or oxygen contents can give very different values."], "caution": "Some of these results are doubtful; see the notes after them.", "substrate": {"formula": "SiO2", "space_group": "P3_221", "lattice_lengths_A": [4.874, 4.874, 5.383], "face": "(10-10)", "cells_in_the_ending": 1, "outer_planes_before_relaxing": "O, SiO at 0.7 Å, SiO at 1.2 Å, O at 1.9 Å", "hse06_gap_eV": 7.86, "spin_orbit_coupling_included": false, "bare_ionisation_energy_eV": 9.08, "bare_electron_affinity_eV": 1.21}, "film": {"formula": "SiC", "space_group": "P6_3mc (4H)", "lattice_lengths_A": [3.074, 3.074, 10.063], "face": "(11-20)", "cells_in_the_ending": 1, "outer_planes_before_relaxing": "Si₄C₄, Si₄C₄ at 1.5 Å", "hse06_gap_eV": 3.14, "spin_orbit_coupling_included": false, "bare_ionisation_energy_eV": 6.48, "bare_electron_affinity_eV": 3.34}, "fit": "1 cell of SiC(11-20) on 2 of SiO₂(10-10), with [1-100] along [0001], in 52.5 Å² and 186 atoms; the film is strained by +1.1% and −3.1% in the plane and +0.3% along its normal", "values": {"valence_offset_eV": 3.0, "conduction_offset_eV": -1.72, "work_of_separation_J_per_m2": 3.15, "shortest_distance_across_A": 1.64, "interface_dipole_eV": 0.41, "alignment": "straddling (type I), with the lower conduction edge in SiC and the higher valence edge in SiC"}, "standard_errors": {"work_of_separation_J_per_m2": 0.05, "valence_offset_eV": 0.1, "conduction_offset_eV": 0.1, "interface_dipole_eV": 1.21}, "definitions": {"valence_offset_eV": "The film's valence edge less the substrate's.", "conduction_offset_eV": "The film's conduction edge less the substrate's.", "work_of_separation_J_per_m2": "The energy to part the interface into two relaxed slabs, with the film still strained.", "shortest_distance_across_A": "The shortest distance between an atom of the substrate and one of the film.", "interface_dipole_eV": "How far joining raises the film's levels against the substrate's, from where a common vacuum level puts them.", "standard_errors": "Rough allowances for tied endings, a field in a slab or charge in r²SCAN's bands. They aren't statistical, and leave out the method's own error."}, "search": ["the learned potential PET-MAD, with D3's dispersion, relaxed 32 placings of 2 pairs of endings, and has a work of separation of 3.17 J/m² for this one", "SiO₂ ends, before relaxing and in one cell of its face, in O, SiO at 0.7 Å, SiO at 1.2 Å, O at 1.9 Å", "SiC ends, before relaxing and in one cell of its face, in Si₄C₄, Si₄C₄ at 1.5 Å"], "other_endings": ["in the same DFT with SiO₂ ending in O, Si at 0.6 Å, O at 1.1 Å, O at 1.7 Å, which ranks 0.05 J/m² behind: valence offset +2.80 eV, conduction offset −1.92 eV, dipole −2.02 eV and work of separation 3.26 J/m²", "another pair of endings ties with the first, in this ranking or in the potential's alone, so its values could have come first"], "bonding": "shortest distance across 1.64 Å (Si–O, the film's atom first); contacts within 1.17 times their covalent radii and 0.7 Å of both atoms' shortest: Si–O 7.6 per nm² at 1.64–1.83 Å, C–Si 5.7 per nm² at 1.88–1.94 Å", "structure": {"cell_A": [[0.0, 5.383, 0.0], [-9.748, 0.0, 0.0], [0.0, 0.0, 53.76]], "symbols": "O Si O O O Si Si O O O Si O O O Si Si O O O Si O O O Si Si O O O Si O O O Si Si O O O Si O O O Si Si O O O Si O O O Si Si O O O Si O O O Si Si O O O Si O O O Si Si O O O Si O O O Si Si O O O Si O O O Si Si O O Si Si Si Si C C C C Si Si Si Si C C C C Si Si Si Si C C C C Si Si Si Si C C C C Si Si Si Si C C C C Si Si Si Si C C C C Si Si Si Si C C C C Si Si Si Si C C C C Si Si Si Si C C C C Si Si Si Si C C C C Si Si Si Si C C C C Si Si Si Si C C C C", "substrate_atoms": 90, "positions_from_the_learned_potential_A": [[-0.4, 4.51, 7.35], [-4.91, 3.75, 8.6], [-0.74, 2.42, 9.14], [-3.8, 4.2, 9.7], [-2.75, 1.18, 10.29], [-1.28, 1.79, 10.53], [-3.71, 5.38, 10.81], [-0.32, 0.6, 11.04], [-1.31, 2.97, 11.64], [-3.18, 4.76, 12.19], [-2.26, 3.58, 12.8], [-3.2, 2.4, 13.36], [-1.33, 4.19, 13.96], [-0.35, 1.19, 14.53], [-3.74, 1.79, 14.76], [-1.31, 0.0, 15.06], [-2.78, 0.6, 15.28], [-3.77, 2.98, 15.85], [-0.76, 4.78, 16.45], [-4.7, 3.59, 17.02], [-0.76, 2.4, 17.58], [-3.77, 4.19, 18.18], [-2.78, 1.19, 18.75], [-1.31, 1.79, 18.98], [-3.74, 0.0, 19.28], [-0.35, 0.6, 19.5], [-1.33, 2.98, 20.07], [-3.2, 4.78, 20.67], [-2.26, 3.59, 21.24], [-3.2, 2.4, 21.81], [-1.33, 4.19, 22.4], [-0.35, 1.19, 22.97], [-3.74, 1.79, 23.2], [-1.32, 0.01, 23.46], [-2.79, 0.6, 23.71], [-3.8, 2.95, 24.29], [-0.8, 4.82, 24.86], [-4.59, 3.63, 25.49], [-0.72, 2.57, 26.2], [-3.37, 3.98, 26.5], [-2.72, 0.86, 26.79], [-1.55, 1.84, 27.31], [-3.46, 5.06, 27.69], [-0.32, 0.87, 28.09], [-2.41, 2.66, 28.41], [-5.28, 4.51, 7.35], [-0.03, 3.75, 8.6], [-5.61, 2.42, 9.14], [-8.67, 4.2, 9.7], [-7.62, 1.18, 10.29], [-6.15, 1.79, 10.53], [-8.59, 5.38, 10.81], [-5.19, 0.6, 11.04], [-6.19, 2.97, 11.64], [-8.05, 4.76, 12.19], [-7.13, 3.58, 12.8], [-8.07, 2.4, 13.36], [-6.2, 4.19, 13.96], [-5.22, 1.19, 14.53], [-8.62, 1.79, 14.76], [-6.18, 0.0, 15.06], [-7.66, 0.6, 15.28], [-8.64, 2.98, 15.85], [-5.64, 4.78, 16.45], [-9.57, 3.59, 17.02], [-5.64, 2.4, 17.58], [-8.64, 4.19, 18.18], [-7.66, 1.19, 18.75], [-6.18, 1.79, 18.98], [-8.62, 0.0, 19.28], [-5.22, 0.6, 19.5], [-6.2, 2.98, 20.07], [-8.07, 4.78, 20.67], [-7.14, 3.59, 21.24], [-8.07, 2.4, 21.81], [-6.2, 4.19, 22.4], [-5.22, 1.19, 22.97], [-8.62, 1.79, 23.2], [-6.16, 5.38, 23.51], [-7.64, 0.61, 23.74], [-8.67, 2.97, 24.36], [-5.53, 4.81, 24.9], [-9.56, 3.72, 25.48], [-5.51, 2.64, 26.36], [-8.76, 4.53, 26.62], [-7.27, 1.13, 26.98], [-6.28, 2.25, 27.7], [-8.42, 0.29, 27.7], [-5.07, 4.94, 28.05], [-7.44, 3.16, 28.3], [-5.94, 2.97, 46.16], [-1.06, 2.56, 46.16], [-8.36, 1.16, 46.13], [-3.48, 4.37, 46.13], [-7.65, 2.75, 46.41], [-2.78, 2.78, 46.41], [-0.32, 0.96, 46.34], [-5.2, 4.57, 46.33], [-5.81, 0.1, 44.88], [-0.94, 0.05, 44.88], [-8.26, 3.66, 44.9], [-3.38, 1.87, 44.9], [-7.65, 0.05, 44.84], [-2.78, 0.1, 44.85], [-0.35, 3.66, 44.86], [-5.23, 1.87, 44.86], [-5.82, 2.78, 43.29], [-0.95, 2.75, 43.29], [-8.26, 0.97, 43.28], [-3.39, 4.56, 43.28], [-7.67, 2.77, 43.31], [-2.8, 2.76, 43.31], [-0.37, 0.96, 43.3], [-5.24, 4.57, 43.3], [-5.82, 0.07, 41.76], [-0.94, 0.07, 41.76], [-8.26, 3.66, 41.77], [-3.39, 1.86, 41.77], [-7.67, 0.07, 41.76], [-2.79, 0.08, 41.76], [-0.37, 3.66, 41.76], [-5.24, 1.86, 41.76], [-5.82, 2.76, 40.22], [-0.95, 2.77, 40.22], [-8.26, 0.97, 40.22], [-3.39, 4.55, 40.22], [-7.67, 2.76, 40.22], [-2.8, 2.76, 40.22], [-0.37, 0.98, 40.22], [-5.24, 4.55, 40.22], [-5.82, 0.07, 38.68], [-0.95, 0.08, 38.68], [-8.26, 3.67, 38.68], [-3.39, 1.86, 38.68], [-7.67, 0.07, 38.68], [-2.8, 0.07, 38.68], [-0.37, 3.67, 38.68], [-5.24, 1.86, 38.68], [-5.82, 2.76, 37.14], [-0.95, 2.77, 37.14], [-8.26, 0.97, 37.14], [-3.39, 4.55, 37.14], [-7.67, 2.76, 37.14], [-2.8, 2.76, 37.14], [-0.37, 0.98, 37.14], [-5.24, 4.55, 37.14], [-5.82, 0.07, 35.6], [-0.95, 0.08, 35.6], [-8.26, 3.67, 35.6], [-3.39, 1.86, 35.6], [-7.67, 0.07, 35.6], [-2.8, 0.07, 35.6], [-0.37, 3.67, 35.6], [-5.24, 1.86, 35.6], [-5.82, 2.76, 34.05], [-0.95, 2.77, 34.07], [-8.26, 0.98, 34.06], [-3.39, 4.55, 34.06], [-7.67, 2.76, 34.08], [-2.8, 2.76, 34.07], [-0.37, 0.98, 34.07], [-5.24, 4.55, 34.05], [-5.82, 0.08, 32.51], [-0.94, 0.08, 32.54], [-8.27, 3.66, 32.56], [-3.39, 1.86, 32.55], [-7.67, 0.07, 32.51], [-2.8, 0.07, 32.51], [-0.37, 3.67, 32.56], [-5.24, 1.86, 32.49], [-5.81, 2.78, 30.94], [-0.93, 2.81, 30.98], [-8.27, 0.99, 30.98], [-3.39, 4.55, 30.97], [-7.64, 2.74, 31.05], [-2.81, 2.78, 31.03], [-0.38, 1.02, 31.0], [-5.24, 4.57, 30.94], [-5.81, 0.12, 29.44], [-0.93, 5.36, 29.57], [-8.26, 3.7, 29.62], [-3.35, 1.88, 29.52], [-7.68, 0.08, 29.43], [-2.77, 0.07, 29.4], [-0.26, 3.74, 29.58], [-5.24, 1.9, 29.32]], "relaxed_positions_A": [[-0.4, 4.51, 7.35], [-4.91, 3.75, 8.6], [-0.74, 2.42, 9.14], [-3.8, 4.2, 9.7], [-2.75, 1.18, 10.29], [-1.28, 1.79, 10.53], [-3.71, 5.38, 10.81], [-0.32, 0.6, 11.04], [-1.31, 2.97, 11.64], [-3.18, 4.76, 12.19], [-2.26, 3.58, 12.8], [-3.2, 2.4, 13.36], [-1.33, 4.19, 13.96], [-0.35, 1.19, 14.53], [-3.74, 1.79, 14.76], [-1.31, 0.0, 15.06], [-2.78, 0.6, 15.28], [-3.77, 2.98, 15.85], [-0.76, 4.78, 16.45], [-4.7, 3.59, 17.02], [-0.76, 2.4, 17.58], [-3.77, 4.19, 18.18], [-2.78, 1.19, 18.75], [-1.31, 1.79, 18.98], [-3.74, 0.0, 19.28], [-0.35, 0.6, 19.5], [-1.33, 2.98, 20.07], [-3.2, 4.78, 20.67], [-2.26, 3.59, 21.24], [-3.2, 2.4, 21.81], [-1.33, 4.19, 22.4], [-0.35, 1.19, 22.97], [-3.74, 1.79, 23.2], [-1.32, 0.01, 23.47], [-2.79, 0.59, 23.7], [-3.8, 2.96, 24.27], [-0.79, 4.81, 24.86], [-4.58, 3.63, 25.5], [-0.7, 2.56, 26.19], [-3.35, 3.99, 26.48], [-2.68, 0.84, 26.79], [-1.53, 1.84, 27.32], [-3.43, 5.05, 27.7], [-0.3, 0.87, 28.09], [-2.41, 2.66, 28.39], [-5.28, 4.51, 7.35], [-0.03, 3.75, 8.6], [-5.61, 2.42, 9.14], [-8.67, 4.2, 9.7], [-7.62, 1.18, 10.29], [-6.15, 1.79, 10.53], [-8.59, 5.38, 10.81], [-5.19, 0.6, 11.04], [-6.19, 2.97, 11.64], [-8.05, 4.76, 12.19], [-7.13, 3.58, 12.8], [-8.07, 2.4, 13.36], [-6.2, 4.19, 13.96], [-5.22, 1.19, 14.53], [-8.62, 1.79, 14.76], [-6.18, 0.0, 15.06], [-7.66, 0.6, 15.28], [-8.64, 2.98, 15.85], [-5.64, 4.78, 16.45], [-9.57, 3.59, 17.02], [-5.64, 2.4, 17.58], [-8.64, 4.19, 18.18], [-7.66, 1.19, 18.75], [-6.18, 1.79, 18.98], [-8.62, 0.0, 19.28], [-5.22, 0.6, 19.5], [-6.2, 2.98, 20.07], [-8.07, 4.78, 20.67], [-7.14, 3.59, 21.24], [-8.07, 2.4, 21.81], [-6.2, 4.19, 22.4], [-5.22, 1.19, 22.97], [-8.62, 1.79, 23.2], [-6.15, 5.38, 23.52], [-7.64, 0.61, 23.73], [-8.66, 2.97, 24.35], [-5.53, 4.8, 24.9], [-9.54, 3.72, 25.49], [-5.49, 2.63, 26.36], [-8.74, 4.54, 26.6], [-7.27, 1.15, 26.98], [-6.26, 2.25, 27.71], [-8.39, 0.28, 27.71], [-5.05, 4.94, 28.04], [-7.41, 3.19, 28.3], [-5.92, 2.97, 46.18], [-1.05, 2.55, 46.18], [-8.35, 1.16, 46.14], [-3.47, 4.36, 46.14], [-7.64, 2.75, 46.42], [-2.76, 2.78, 46.42], [-0.31, 0.96, 46.35], [-5.19, 4.56, 46.35], [-5.8, 0.1, 44.89], [-0.93, 0.04, 44.89], [-8.25, 3.65, 44.91], [-3.37, 1.87, 44.91], [-7.64, 0.05, 44.86], [-2.77, 0.09, 44.86], [-0.34, 3.66, 44.87], [-5.21, 1.87, 44.87], [-5.81, 2.77, 43.3], [-0.93, 2.75, 43.3], [-8.25, 0.97, 43.29], [-3.38, 4.55, 43.29], [-7.66, 2.76, 43.33], [-2.79, 2.76, 43.33], [-0.36, 0.96, 43.31], [-5.23, 4.57, 43.31], [-5.81, 0.07, 41.77], [-0.93, 0.07, 41.77], [-8.25, 3.66, 41.78], [-3.37, 1.86, 41.78], [-7.66, 0.07, 41.77], [-2.78, 0.07, 41.77], [-0.36, 3.66, 41.77], [-5.23, 1.86, 41.78], [-5.81, 2.76, 40.24], [-0.93, 2.76, 40.24], [-8.25, 0.97, 40.24], [-3.38, 4.55, 40.24], [-7.66, 2.76, 40.24], [-2.79, 2.76, 40.24], [-0.36, 0.97, 40.24], [-5.23, 4.55, 40.24], [-5.81, 0.07, 38.69], [-0.93, 0.07, 38.69], [-8.25, 3.66, 38.69], [-3.38, 1.86, 38.69], [-7.66, 0.07, 38.69], [-2.79, 0.07, 38.69], [-0.36, 3.66, 38.69], [-5.23, 1.85, 38.69], [-5.81, 2.76, 37.15], [-0.93, 2.76, 37.15], [-8.25, 0.97, 37.15], [-3.38, 4.55, 37.15], [-7.66, 2.76, 37.15], [-2.79, 2.76, 37.15], [-0.36, 0.97, 37.15], [-5.23, 4.55, 37.15], [-5.81, 0.07, 35.61], [-0.93, 0.07, 35.61], [-8.25, 3.66, 35.61], [-3.38, 1.86, 35.61], [-7.66, 0.07, 35.61], [-2.79, 0.07, 35.61], [-0.36, 3.66, 35.61], [-5.23, 1.85, 35.61], [-5.81, 2.76, 34.06], [-0.94, 2.76, 34.08], [-8.25, 0.97, 34.07], [-3.38, 4.55, 34.07], [-7.66, 2.76, 34.08], [-2.79, 2.76, 34.08], [-0.36, 0.98, 34.08], [-5.23, 4.55, 34.06], [-5.82, 0.08, 32.52], [-0.93, 0.07, 32.54], [-8.26, 3.66, 32.56], [-3.37, 1.86, 32.55], [-7.66, 0.07, 32.52], [-2.78, 0.07, 32.51], [-0.36, 3.66, 32.56], [-5.22, 1.86, 32.5], [-5.8, 2.77, 30.94], [-0.92, 2.8, 30.98], [-8.26, 0.99, 30.98], [-3.38, 4.55, 30.97], [-7.63, 2.74, 31.05], [-2.8, 2.77, 31.03], [-0.36, 1.01, 31.0], [-5.23, 4.57, 30.95], [-5.8, 0.11, 29.43], [-0.91, 5.36, 29.57], [-8.24, 3.7, 29.62], [-3.35, 1.87, 29.51], [-7.66, 0.08, 29.43], [-2.75, 0.07, 29.4], [-0.25, 3.73, 29.57], [-5.22, 1.9, 29.32]], "largest_force_eV_per_A": 0.041}, "notes_on_the_results": {"known_limit": "The crystals have begun to react or mix, which the values include, where atoms have lost at least half of their shortest bonds to their own crystal and are bonded to the other: 1 O of SiO₂ (from Si to Si). Where a line on other endings gives only their values, their warnings weren't printed. Such an ending may have a field, charge in its bands, next to no gap or rearranged atoms, as about half of those in a test of junctions did.", "warnings": ["Alone, the slab of SiO₂ has states deep in its gap, as a face that isn't fully reconstructed does. Its bare levels, the dipole and the work may therefore be far from a real surface's.", "The interface has rearranged, moving an atom of O in SiO₂ by 1.2 Å. The work includes that, and another search could end elsewhere."]}, "run_times": ["structure search with the learned potential PET-MAD and D3 (186 atoms): 772 s on 16 vCPUs (AMD EPYC).", "r²SCAN+rVV10 potentials and edges of a bulk crystal in our DFT code, 2 runs (8 to 9 atoms): 8 to 9 s each on 16 vCPUs (AMD EPYC).", "HSE06 band edges of a bulk crystal in our DFT code, 2 runs (8 to 9 atoms): 6 to 16 s each on 16 vCPUs (AMD EPYC).", "r²SCAN+rVV10 relaxation of a slab in our DFT code, 5 runs (90 to 186 atoms): 68 to 340 s each on 16 vCPUs (AMD EPYC, Intel Xeon).", "r²SCAN+rVV10 single point of a slab in our DFT code, 5 runs (90 to 186 atoms): 20 to 85 s each on 16 vCPUs (AMD EPYC, Intel Xeon)."]}